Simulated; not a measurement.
{"series": "Pairs of C on a site of O with a defect on a site of Zr in monoclinic ZrO2, at the charge +2", "what_changes": "the partner", "about": "These values are gathered from the members' own records, and the series may have further members that aren't given here. A pair of members is compared in the methods that have both. The methods disagree on it if two put it in opposite orders, each by more than any stated margin, and it's otherwise too close to tell if one is within that margin. Signs are counted likewise. A percentage is null where the mean size is within the margin. Agreement between methods doesn't show that they're right.", "quantities": [{"quantity": "the relaxation volume with the Fermi level tied to the conduction band's edge, in Å³", "methods_and_checks": ["Plane-wave PAW DFT, from supercells' stresses, with each method on its own lattice. Against measurements, and as a share of their mean size, HSE06 missed the volumes of 12 dopants in Si, Ge, GaAs and diamond by 20% on average, the pressure shifts of 16 levels in Si, Ge, GaAs and InP by 19%, and the traceless dipoles of 6 defects in Si and diamond by 26%, with every clear sign right. Most of those levels' shifts are largely the band's own. No other host was checked, and so no oxide or nitride."], "members": [{"member": "Al on a site of Zr", "HSE06": 0.3, "DD-r²SCAN": 0.7, "r²SCAN": 0.9}, {"member": "Ga on a site of Zr", "HSE06": 2.2, "DD-r²SCAN": 1.4, "r²SCAN": 1.5}, {"member": "Ge on a site of Zr", "HSE06": 5.6, "DD-r²SCAN": 6.7, "r²SCAN": 6.6}, {"member": "Mg on a site of Zr", "HSE06": 0.1, "DD-r²SCAN": 0.3, "r²SCAN": 0.1}, {"member": "Si on a site of Zr", "HSE06": -2.9, "DD-r²SCAN": -2.6, "r²SCAN": -2.5}, {"member": "Sr on a site of Zr", "HSE06": 13.3, "DD-r²SCAN": 14.3, "r²SCAN": 14.4}, {"member": "Ti on a site of Zr", "HSE06": -3.8, "DD-r²SCAN": -3.3, "r²SCAN": -3.4}, {"member": "Y on a site of Zr", "HSE06": 3.3, "DD-r²SCAN": 2.5, "r²SCAN": 2.7}], "agreement": {"margin": 0.7, "all methods": {"on_each_member's_sign": {"agree": 6, "disagree": 0, "too_close_to_tell": 2}, "on_each_pair's_order": {"agree": 25, "disagree": 0, "too_close_to_tell": 3}}, "DD-r²SCAN against HSE06": {"on_each_member's_sign": {"agree": 6, "disagree": 0, "too_close_to_tell": 2}, "on_each_pair's_order": {"agree": 25, "disagree": 0, "too_close_to_tell": 3}, "mean_difference": 0.238, "mean_absolute_difference_as_percent_of_the_mean_size": 16.2, "mean_absolute_difference_in_changes_between_members_as_percent_of_their_mean_size": 13.4}, "r²SCAN against HSE06": {"on_each_member's_sign": {"agree": 6, "disagree": 0, "too_close_to_tell": 2}, "on_each_pair's_order": {"agree": 26, "disagree": 0, "too_close_to_tell": 2}, "mean_difference": 0.275, "mean_absolute_difference_as_percent_of_the_mean_size": 15.2, "mean_absolute_difference_in_changes_between_members_as_percent_of_their_mean_size": 12.9}}}]}